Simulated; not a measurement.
{"formula": "Y6NiRu", "space_group": "Pmc2_1", "property": "plasma frequency and Fermi velocity", "method": {"name": "r²SCAN", "program": "The DFT code and BoltzTraP2 26.3.1", "known_error": "In our tests on 28 metals, its plasma frequencies missed the measured ones by 13% in the median and were mostly too high, most of all in the magnets Fe and FeSn, at 1.7 and 2.6 times the measured."}, "notes": ["BoltzTraP2 interpolated the bands from 1510 irreducible k-points. The sums over the Fermi surface are at 300 K, without spin–orbit coupling. The plasma frequency is Drude's, unscreened. All electrons are taken to have one mean free path λ, which isn't calculated. Correlations that make electrons heavier are left out.", "These are the figures of the magnetic order that is given, and can change much with that order."], "caution": "The crystal's structure or ground state is in some doubt; see the notes after the results.", "structure": {"cell": {"a": 9.445, "b": 6.392, "c": 7.105}, "sites": [["Y", "2a", 0, 0.1095, 0], ["Y", "2b", 0.5, 0.3851, 0.0843], ["Y", "4c", 0.1841, 0.4255, 0.3653], ["Y", "4c", 0.3186, 0.0702, 0.7165], ["Ni", "2a", 0, 0.3016, 0.6516], ["Ru", "2b", 0.5, 0.2156, 0.4292]], "relaxed_in": "r²SCAN", "starting_structure": "a guess, made by putting other elements into another crystal's structure, and relaxing or resizing it with learned potentials"}, "values": {"plasma_frequency_eV": 1.47, "rms_fermi_velocity_1e5_m_per_s": 1.4, "resistivity_times_mean_free_path_1e-16_ohm_m2": 34.9, "lowest_plasma_frequency_eV": 1.39, "highest_plasma_frequency_eV": 1.61, "resistivity_times_mean_free_path_along_best_axis_1e-16_ohm_m2": 30.7, "resistivity_times_mean_free_path_along_worst_axis_1e-16_ohm_m2": 37.8, "spin_polarisation_of_current_percent": 2}, "ground_state": {"method": "r²SCAN", "program": "dft", "energy_above_hull_meV_per_atom": 14, "magnetic_order": "ferromagnetic", "kind_of_order_is_decided_in_this_method": false}, "notes_on_the_results": {"notes": ["The plasma frequency is 1.61 eV along b, 1.41 along a and 1.39 along c, with a root mean square of 1.47.", "The resistivity times λ is 30.7 × 10⁻¹⁶ Ω m² along b, 37.3 along a and 37.8 along c, with a harmonic mean of 34.9.", "The mean plasma frequency is 1.05 eV for the majority spin and 1.03 eV for the minority spin, which add in squares. In these sums the two spins have 0.55 and 0.59 states per eV and atom, with root-mean-square velocities of 1.44 and 1.36 × 10⁵ m/s. With one relaxation time, the current's spin polarisation is 2%, in favour of the majority spin.", "The remaining notes are on the crystal's structure and ground state.", "DFT often gives a metal weak moments that the real one lacks, so this one's may not be real."]}, "run_times": {"this_property": ["r²SCAN single point with band energies, 13 runs (16 atoms, 240 k-points, spin-polarised): from 2.1 min (bands at 42 k-points) to 4.7 min (bands at 378 k-points) on 16 vCPUs (AMD EPYC), summing to 45 min.", "BoltzTraP2, band interpolation and Boltzmann transport, 5 runs (16 atoms): from 4 s (22 bands, 42 irreducible k-points) to 17 s (23 bands, 1,510 irreducible k-points) on 4 vCPUs, summing to 37 s.", "Together these used 12 vCPU-hours."]}}